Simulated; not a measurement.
{"formula": "Ti4VGa3", "space_group": "I4/mcm", "property": "plasma frequency and Fermi velocity", "method": {"name": "r²SCAN", "program": "The DFT code and BoltzTraP2 26.3.1", "known_error": "In our tests on 28 metals, its plasma frequencies missed the measured ones by 13% in the median and were mostly too high, most of all in the magnets Fe and FeSn, at 1.7 and 2.6 times the measured."}, "notes": ["BoltzTraP2 interpolated the bands from 210 irreducible k-points. The sums over the Fermi surface are at 300 K, without spin–orbit coupling. The plasma frequency is Drude's, unscreened. All electrons are taken to have one mean free path λ, which isn't calculated. Correlations that make electrons heavier are left out.", "These are the figures of the magnetic order that is given, and can change much with that order.", "The remaining notes are on the crystal's structure and ground state.", "r²SCAN can give a metal moments that are too large, or that the real one lacks, and can choose the wrong order."], "caution": "The crystal's structure or ground state is in some doubt; see the notes after the results.", "values": {"plasma_frequency_eV": 1.91, "rms_fermi_velocity_1e5_m_per_s": 2.29, "resistivity_times_mean_free_path_1e-16_ohm_m2": 32.7, "lowest_plasma_frequency_eV": 1.44, "highest_plasma_frequency_eV": 2.61, "resistivity_times_mean_free_path_along_best_axis_1e-16_ohm_m2": 18.3, "resistivity_times_mean_free_path_along_worst_axis_1e-16_ohm_m2": 53.7, "spin_polarisation_of_current_percent": 18}, "structure": {"cell": {"a": 10.052, "c": 5.006}, "sites": [["Ti", "16k", 0.0801, 0.2256, 0], ["V", "4b", 0, 0.5, 0.25], ["Ga", "4a", 0, 0, 0.25], ["Ga", "8h", 0.1602, 0.6602, 0]], "relaxed_in": "r²SCAN", "starting_structure": "a guess, made by putting other elements into another crystal's structure, and relaxing or resizing it with learned potentials"}, "ground_state": {"method": "r²SCAN", "program": "dft", "energy_above_hull_meV_per_atom": 0, "magnetic_order": "ferrimagnetic"}, "notes_on_the_results": {"notes": ["The plasma frequency is 1.44 eV in the ab plane and 2.61 along c, with a root mean square of 1.91.", "The resistivity times λ is 53.7 × 10⁻¹⁶ Ω m² in the ab plane and 18.3 along c, with a harmonic mean of 32.7.", "The mean plasma frequency is 1.46 eV for the majority spin and 1.22 eV for the minority spin, which add in squares. In these sums the two spins have 0.22 and 0.20 states per eV and atom, with root-mean-square velocities of 2.42 and 2.13 × 10⁵ m/s. With one relaxation time, the current's spin polarisation is 18%, in favour of the majority spin.", "The remaining notes are on the crystal's structure and ground state.", "In its magnetic order, a distortion shifts atoms by up to 0.03 Å, which is averaged out in the structure that is given."]}, "run_times": {"this_property": ["r²SCAN single point with band energies, 5 runs (16 atoms, 360 k-points, spin-polarised): from 40 s (bands at 42 k-points) to 2.7 min (bands at 320 k-points) on 16 vCPUs, summing to 7.3 min.", "BoltzTraP2, band interpolation and Boltzmann transport, 3 runs (16 atoms, 17 bands): from 4 s (210 irreducible k-points) to 5 s (110 irreducible k-points) on 4 vCPUs (AMD EPYC), summing to 14 s.", "Together these used 2.0 vCPU-hours."]}}